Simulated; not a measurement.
{"formula": "Y3Ag4Zn2", "space_group": "Amm2", "property": "Bader charges", "method": {"name": "r²SCAN, with Bader's analysis of the density", "program": "our DFT code", "known_error": "In our tests on over 100 crystals, our DFT code's and VASP's mean charges of an element differed by 0.01 e in the median, and by about 0.3 e at most, in perchlorates, where our DFT code's match a calculation with all the electrons."}, "notes": ["Sites are numbered by element in the order of the structure's list, and are given only where an element's atoms differ by 0.05 e or more.", "A Bader charge is not an oxidation state: in a salt it's usually smaller, and in an alloy it also counts how the atoms share the space.", "Our own script averages the atoms' charges, and gives any maximum of the density on a bond between two like atoms of a non-metal or metalloid to those atoms.", "Electrons between the atoms, as in an electride, count as an atom's unless the density has a maximum there."], "values": {"mean_charges_e": {"Y": 1.68, "Ag": -1.08, "Zn": -0.36}, "charges_of_unlike_sites_e": {"Ag1": -0.8, "Ag2": -0.78, "Ag3": -1.37}, "mean_basin_volumes_Å3": {"Y": 16.5, "Ag": 25.2, "Zn": 20.1}}, "structure": {"cell": {"a": 3.921, "b": 12.844, "c": 7.569}, "sites": [["Y", "2a", 0, 0, 0], ["Y", "4d", 0, 0.2008, 0.3884], ["Ag", "2a", 0, 0, 0.608], ["Ag", "2b", 0.5, 0, 0.3371], ["Ag", "4e", 0.5, 0.1704, 0.0879], ["Zn", "4e", 0.5, 0.1271, 0.7224]], "relaxed_in": "r²SCAN", "starting_structure": "a guess, made by putting other elements into another crystal's structure, and relaxing or resizing it with learned potentials"}, "ground_state": {"method": "r²SCAN", "program": "our DFT code", "energy_above_hull_meV_per_atom": 52, "magnetic_order": "none"}, "run_times": {"this_property": ["Our DFT code, r²SCAN single point with Bader charges (9 atoms, 480 k-points): 58 s on 4 vCPUs (AMD EPYC)."]}}